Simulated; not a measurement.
{"formula": "LaRh2Al10", "space_group": "Cmcm", "property": "plasma frequency and Fermi velocity", "method": {"name": "r²SCAN", "program": "The DFT code and BoltzTraP2 26.3.1", "known_error": "In our tests on 28 metals, its plasma frequencies missed the measured ones by 13% in the median and were mostly too high, most of all in the magnets Fe and FeSn, at 1.7 and 2.6 times the measured."}, "notes": ["BoltzTraP2 interpolated the bands from 616 irreducible k-points. The sums over the Fermi surface are at 300 K, without spin–orbit coupling. The plasma frequency is Drude's, unscreened. All electrons are taken to have one mean free path λ, which isn't calculated. Correlations that make electrons heavier are left out."], "values": {"plasma_frequency_eV": 2.68, "rms_fermi_velocity_1e5_m_per_s": 3.89, "resistivity_times_mean_free_path_1e-16_ohm_m2": 29.4, "lowest_plasma_frequency_eV": 2.36, "highest_plasma_frequency_eV": 3.05, "resistivity_times_mean_free_path_along_best_axis_1e-16_ohm_m2": 21.9, "resistivity_times_mean_free_path_along_worst_axis_1e-16_ohm_m2": 38.4}, "structure": {"cell": {"a": 9.057, "b": 10.328, "c": 9.167}, "sites": [["La", "4c", 0, 0.1234, 0.25], ["Rh", "8d", 0.25, 0.25, 0], ["Al", "8e", 0.2255, 0, 0], ["Al", "8f", 0, 0.1602, 0.6028], ["Al", "8f", 0, 0.3801, 0.053], ["Al", "8g", 0.146, 0.6272, 0.25], ["Al", "8g", 0.2307, 0.3681, 0.25]], "relaxed_in": "r²SCAN", "starting_structure": "a guess, made by putting other elements into another crystal's structure, and relaxing or resizing it with learned potentials"}, "ground_state": {"method": "r²SCAN", "program": "dft", "energy_above_hull_meV_per_atom": 0, "magnetic_order": "none"}, "notes_on_the_results": {"notes": ["The plasma frequency is 3.05 eV along c, 2.59 along a and 2.36 along b, with a root mean square of 2.68. On their own k-mesh, these sums have 0.30 states per eV and atom at the Fermi level.", "The resistivity times λ is 21.9 × 10⁻¹⁶ Ω m² along c, 33.0 along a and 38.4 along b, with a harmonic mean of 29.4."]}, "run_times": {"this_property": ["r²SCAN single point with band energies, 7 runs (26 atoms, 108 k-points): from 12 s (bands at 42 k-points) to 47 s (bands at 616 k-points) on 16 vCPUs (AMD EPYC), summing to 3.7 min.", "BoltzTraP2, band interpolation and Boltzmann transport, 4 runs (26 atoms, 7 bands): from 3 s (42 irreducible k-points) to 4 s (616 irreducible k-points) on 4 vCPUs (AMD EPYC), summing to 14 s.", "Together these used 60 vCPU-minutes."]}}